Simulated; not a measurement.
{"property": "how strain changes a point defect's energies", "host": "silicon", "formula": "Si", "defect": "C on a site of Si paired with an interstitial O", "symbol": "C_Si–O_i", "method": "Plane-wave PAW DFT, in a supercell of 256 sites with one k-point away from Γ, Gaussian smearing of 0.01 eV and no symmetry, at 0 K and without vibrations, dispersion or spin–orbit coupling. Each charge starts from its own lowest site, structure and spin, which a search of many sites, rebonded shapes and random moves had found in r²SCAN and HSE06, without strain and with an older build. HSE06 relaxed the atoms to 0.005 eV/Å without strain, and to 0.01 at each strain of the series. DD-r²SCAN and r²SCAN each moved the atoms again, without strain. Each method has its own lattice and elastic constants, and its cutoff's middle is 510 eV in HSE06, 570 eV in DD-r²SCAN and 570 eV in r²SCAN. DD-r²SCAN is a dielectric-dependent global hybrid on r²SCAN, whose 8.5% of exact exchange is the inverse of r²SCAN's optical permittivity. G₀W₀ gives only the slope of the host's gap, on r²SCAN's orbitals and lattice and among 6×6×6 k-points, and warned that its gap or screening isn't converged. Each relaxed cell was searched for lower electronic states. A strained one starts from the unstrained structure and magnetic order, so another form may come lower under strain. Dipoles come from the stress less the perfect supercell's, averaged over the defect's own symmetry.", "known_error": "Against measurements, and as a share of their mean size, HSE06 missed the volumes of 12 dopants in Si, Ge, GaAs and diamond by 20% on average, the pressure shifts of 16 levels in Si, Ge, GaAs and InP by 19%, and the traceless dipoles of 6 defects in Si and diamond by 26%, with every clear sign right. Most of those levels' shifts are largely the band's own. No other host was checked, and so no oxide or nitride.", "definitions": "Strain and stress are positive in tension. The conventional cell's a lies along x and its b in the plane of x and y, and tensors are listed as xx, yy, zz, yz, xz and xy. The elastic dipole is minus the formation energy's slope in the strain, with the atoms' chemical potentials fixed. The relaxation volume is that energy's slope in the pressure, where 1 Å³ is 6.24 meV/GPa. It's the crystal's change of volume at a fixed number of sites. An atom's listed neighbours are only its nearest, and may leave out bonds that are over about a tenth longer. Under biaxial strain the crystal is a film on the named plane with a free face, and under uniaxial stress a bar along the named direction with free sides, both by linear elasticity. Slopes are for the printed orientation under each equivalent plane or direction. The series takes at each sign the one that lowers the energy most, as if the defect could turn.", "notes": [], "host_crystal": {"space_group": "Fd-3m", "a_b_c_Å": {"HSE06": [5.439, 5.439, 5.439], "DD-r²SCAN": [5.438, 5.438, 5.438], "r²SCAN": [5.444, 5.444, 5.444]}, "volume_per_atom_Å3": {"HSE06": 20.11, "DD-r²SCAN": 20.1, "r²SCAN": 20.17}, "bulk_modulus_GPa": {"HSE06": 98, "DD-r²SCAN": 99, "r²SCAN": 97}, "elastic_constants_in_HSE06_GPa": {"C11": 169, "C12": 63, "C44": 81}, "band_gap_eV": {"HSE06": 1.14, "DD-r²SCAN": 1.13, "r²SCAN": 0.77}, "gap_under_pressure_meV_per_GPa": {"HSE06": -17.8, "DD-r²SCAN": -17.0, "r²SCAN": -17.7, "G₀W₀": -15.4}}, "states": [{"charge": 0, "net_spin_μB": 0, "structure_in_HSE06": {"point_group_within_0.04_Å": "m", "in_words": "One O lies between the sites, with 2 Si at 1.61 to 1.63 Å. One C has 4 Si at 1.95 to 2.02 Å, and lies 0.17 Å from a site of Si, which in the perfect crystal has 4 neighbours at a mean 2.35 Å. The host's other largest moves are Si by 0.59 Å, Si by 0.38 Å, Si by 0.38 Å and Si by 0.37 Å.", "nearest_atoms_Å": ["C 0.97 0.12 -0.97", "O -0.97 -0.12 0.97", "Si -0.09 -1.13 0.09", "Si -2.05 0.44 2.05", "Si 2.11 -1.00 -2.11", "Si 2.03 1.31 0.27", "Si -0.27 1.31 -2.03"]}, "Bader_charges_and_volumes_in_HSE06": "O -1.73 e and 15.3 Å³; C -2.55 e and 19.2 Å³", "elastic_dipole_eV": {"HSE06": [-8.2, -9.4, -8.2, 4.7, -4.6, -4.7], "DD-r²SCAN": [-8.1, -9.3, -8.1, 4.8, -4.7, -4.8], "r²SCAN": [-7.9, -9.1, -7.9, 4.8, -4.6, -4.8]}, "relaxation_volume_Å3": {"HSE06": -14.1, "DD-r²SCAN": -13.8, "r²SCAN": -13.8}, "slopes_of_the_formation_energy": {"meV_per_%_of_biaxial_strain": {"(0 0 1), (1 0 0)": {"HSE06": 115, "DD-r²SCAN": 115, "r²SCAN": 112}, "(0 1 0)": {"HSE06": 95, "DD-r²SCAN": 94, "r²SCAN": 92}}, "meV_per_%_of_strain_under_uniaxial_stress": {"[1 1 0], [0 1 -1]": {"HSE06": 104, "DD-r²SCAN": 105, "r²SCAN": 103}, "[1 -1 0], [0 1 1]": {"HSE06": 4, "DD-r²SCAN": 3, "r²SCAN": 2}, "[1 0 -1]": {"HSE06": -5, "DD-r²SCAN": -6, "r²SCAN": -6}, "[1 0 1]": {"HSE06": 94, "DD-r²SCAN": 94, "r²SCAN": 92}}}}], "agreement_of_the_methods": "Each of the defect's volumes and slopes has 3 methods. Of the 5 that aren't close to zero, they agree on every sign, and their range is a median 2% of the largest size.", "series_in_HSE06": {"hydrostatic_pressure": {"volume_change_%": [-1.5, 0.0, 1.5], "pressure_GPa": [1.52, 0.0, -1.42], "band_gap_eV": [1.109, 1.136, 1.162], "charge_0": {"change_in_formation_energy_meV": [-132, 0, 126], "mean_distance_from_O_to_its_2_nearest_Si_Å": [1.615, 1.617, 1.618], "mean_distance_from_C_to_its_4_nearest_Si_Å": [1.976, 1.987, 1.998]}}, "biaxial_strain_on_(0 0 1)_unless_another_is_named": {"strain_%": [-2.0, -1.0, 0.0, 1.0, 2.0], "stress_GPa": [-3.92, -1.9, 0.0, 1.8, 3.49], "volume_change_per_unit_strain": 1.26, "band_gap_eV": [0.89, 1.015, 1.136, 0.965, 0.8], "charge_0": {"plane": ["(0 0 1)", "(0 0 1)", null, "(0 1 0)", "(0 1 0)"], "change_in_formation_energy_meV": [-244, -118, 0, 93, 182], "mean_distance_from_O_to_its_2_nearest_Si_Å": [1.616, 1.616, 1.617, 1.619, 1.621], "mean_distance_from_C_to_its_4_nearest_Si_Å": [1.968, 1.977, 1.987, 1.996, 2.005]}}, "uniaxial_stress_along_[1 1 0]_unless_another_is_named": {"strain_%": [-1.0, 0.0, 1.0], "stress_GPa": [-1.76, 0.0, 1.7], "volume_change_per_unit_strain": 0.59, "band_gap_eV": [1.027, 1.136, 1.048], "charge_0": {"direction": ["[1 1 0]", null, "[1 0 -1]"], "change_in_formation_energy_meV": [-105, 0, -4], "mean_distance_from_O_to_its_2_nearest_Si_Å": [1.617, 1.617, 1.619], "mean_distance_from_C_to_its_4_nearest_Si_Å": [1.983, 1.987, 1.991]}}}, "run_times": ["HSE06 relaxation and search for lower states of the perfect supercell, in the DFT code (256 atoms): 48 s on one H200.", "HSE06 relaxation and search for lower states, in the DFT code (257 atoms): 59 s on one H100.", "HSE06 relaxations and searches for lower states under strain of the perfect supercell, in the DFT code, 5 runs (256 atoms): 78 to 147 s each on one H200.", "HSE06 relaxations and searches for lower states under strain, in the DFT code (257 atoms): 356 s on one H200.", "DD-r²SCAN relaxation and search for lower states of the perfect supercell, in the DFT code (256 atoms): 62 s on one H200.", "DD-r²SCAN relaxation and search for lower states, in the DFT code (257 atoms): 64 s on one H200.", "r²SCAN relaxation and search for lower states of the perfect supercell, in the DFT code (256 atoms): 229 s on 16 vCPUs (AMD EPYC).", "r²SCAN relaxation and search for lower states, in the DFT code (257 atoms): 394 s on 16 vCPUs (Intel Xeon)."]}